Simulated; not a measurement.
{"formula": "Cm4BCl5", "space_group": "C2/m", "property": "altermagnetism and spin splitting", "method": {"name": "r²SCAN+rVV10", "program": "dft", "known_error": "Its classing of a given order agreed with a second analysis for all 137 antiferromagnets in our tests, so it is as sure as the calculated order and structure."}, "notes": ["These values belong to the calculated collinear order, which may well not be the real one, and another order would have others.", "The values leave out spin–orbit coupling.", "The remaining notes are on the crystal's structure and ground state.", "Nearly all the compounds of Cm from which the hull is built are copies of like elements' compounds, so a missing competing phase is likelier than usual.", "Without a U, r²SCAN+rVV10 can turn an insulating oxide or halide with moments into a metal."], "caution": "The crystal's structure or ground state is in some doubt; see the notes after the results.", "values": {"is_altermagnet": false, "largest_spin_moment_within_a_sphere_μB": 6.69}, "structure": {"cell": {"a": 17.339, "b": 3.884, "c": 7.907, "beta": 105.2}, "sites": [["Cm", "4i", 0.1508, 0, 0.0853], ["Cm", "4i", 0.5017, 0, 0.2216], ["B", "2a", 0, 0, 0], ["Cl", "2c", 0, 0, 0.5], ["Cl", "4i", 0.3294, 0, 0.1666], ["Cl", "4i", 0.3286, 0, 0.6515]], "relaxed_in": "r²SCAN+rVV10", "starting_structure": "a guess, made by putting other elements into another crystal's structure, with its cell estimated from like compounds, by learned potentials and a fit to DFT's volumes"}, "ground_state": {"method": "r²SCAN+rVV10", "program": "dft", "energy_above_hull_meV_per_atom": 16, "magnetic_order": "antiferromagnetic"}, "notes_on_the_results": {"notes": ["In the calculated order, spins are parallel out to 3.88 Å, and opposed in all of the Cm2–Cm2 pairs at 4.42 Å and in all of the Cm1–Cm1 pairs at 4.46 Å. An element's sites are numbered as they come in the structure. The real crystal's pattern can be another.", "It isn't an altermagnet, since a translation takes one spin's atoms to the other's, which makes the two spins' bands the same at every k-point. None of the orders that were searched is one.", "The remaining notes are on the crystal's structure and ground state.", "Spin–orbit coupling takes the ground state's density of states at the Fermi level from 0.11 to 0.08 per eV per atom.", "r²SCAN+rVV10 can choose the wrong magnetic order in a metal."]}}